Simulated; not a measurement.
{"formula": "Y3PdZn3Si2", "space_group": "P-62m", "property": "Bader charges", "method": {"name": "r²SCAN, with Bader's analysis of the density", "program": "our DFT code", "known_error": "In our tests on over 100 crystals, our DFT code's and VASP's mean charges of an element differed by 0.01 e in the median, and by about 0.3 e at most, in perchlorates, where our DFT code's match a calculation with all the electrons."}, "notes": ["A Bader charge is not an oxidation state: in a salt it's usually smaller, and in an alloy it also counts how the atoms share the space.", "Our own script averages the atoms' charges, and gives any maximum of the density on a bond between two like atoms of a non-metal or metalloid to those atoms.", "Electrons between the atoms, as in an electride, count as an atom's unless the density has a maximum there."], "values": {"mean_charges_e": {"Y": 1.63, "Pd": -1.34, "Zn": -0.13, "Si": -1.58}, "mean_basin_volumes_Å3": {"Y": 15.6, "Pd": 23.3, "Zn": 17.0, "Si": 25.9}}, "structure": {"cell": {"a": 6.874, "c": 4.22}, "sites": [["Y", "3f", 0.4151, 0, 0], ["Pd", "1a", 0, 0, 0], ["Zn", "3g", 0.7587, 0, 0.5], ["Si", "2d", "1/3", "2/3", 0.5]], "relaxed_in": "r²SCAN", "starting_structure": "a guess, made by putting other elements into another crystal's structure, and relaxing or resizing it with learned potentials"}, "ground_state": {"method": "r²SCAN", "program": "our DFT code", "energy_above_hull_meV_per_atom": 0, "magnetic_order": "none"}, "run_times": {"this_property": ["Our DFT code, r²SCAN single point with Bader charges (9 atoms, 588 k-points): 32 s on 4 vCPUs (AMD EPYC)."]}}